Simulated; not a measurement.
{"formula": "LiAc4AgO8", "space_group": "Cmmm", "property": "orbital make-up of the electronic states", "method": {"name": "r²SCAN, with Löwdin's projections of the states", "program": "our DFT code", "known_error": "In our tests on 61 crystals, our DFT code and VASP agreed within 0.05 eV on a centre and 1 point on a share nine times in ten, but another choice of orbitals often changes a share by 10 to 60% of itself, and typically moves a centre by 0.1 eV, or by 0.3 for an early metal's d and 0.7 for a metal's p."}, "notes": ["Our DFT code projects the states on free atoms' orbitals, made orthogonal by Löwdin's method, and our own script averages over energy, so counts and shares are approximate.", "A shell's centre is the mean energy of the middle 80% of its filled states, over all its element's atoms, and its marks are the means around their 10% and 90% points. Its count includes its share of the bonds, so a formally empty shell has one too.", "What a shell has below the lowest energy that is counted, as in the 2s bands of N, O and F, is left out, so its count can be short.", "Energies are from the valence-band top, and states are counted down to −12 eV. A shell may have gaps between its marks, so its centre is a mean and needn't be a level. Weight in a distant band can pull a mark far out, and the centre too.", "The shares of the highest filled and the lowest empty state are means over any states that are degenerate with them. Those within 0.3 eV can differ, since a flatter band nearby can outweigh that state.", "The rest of the states lies in shells that aren't named, such as most elements' outer s, or in no orbital, as between the atoms. Most metals' empty p shells aren't projected on, so their neighbours' counts and shares take in part of that weight.", "The d shell of Ac is wide enough to take in part of the neighbours' states, so its weight in the filled states can be too high.", "The f shell of Ac is empty in the free atom, so its count is mixed in from other states, and its weight in the filled states depends much on the projection.", "The values leave out spin–orbit coupling.", "The remaining notes are on the crystal's structure and ground state.", "In our tests on oxides and fluorides of Cu or Ag that is beyond divalent, the gap in r²SCAN was typically 45 to 65% narrower than HSE06's, which may itself be too wide."], "values": {"filled_shells": {"Ag 4d": {"electrons_per_atom": 9.1, "centre_eV": -4.79, "lower_mark_eV": -5.7, "upper_mark_eV": -2.1}, "Ac 6d": {"electrons_per_atom": 1.1, "centre_eV": -1.82, "lower_mark_eV": -3.8, "upper_mark_eV": -0.8}, "Ac 5f": {"electrons_per_atom": 0.4, "centre_eV": -1.27, "lower_mark_eV": -4.7, "upper_mark_eV": -0.3}, "O 2p": {"electrons_per_atom": 4.8, "centre_eV": -1.43, "lower_mark_eV": -3.6, "upper_mark_eV": -0.4}}, "shares_within_0.3_eV_of_the_valence_band_top_percent": {"O 2p": 87, "Ac 5f": 5, "Ac 6d": 2, "Ag 4d": 1, "the rest": 5}, "shares_within_0.3_eV_of_the_conduction_band_bottom_percent": {"O 2p": 53, "Ag 4d": 31, "Ac 6d": 2, "Ac 5f": 1, "the rest": 11}, "shares_of_the_highest_filled_state_percent": {"O 2p": 91, "Ac 5f": 4, "Ac 6d": 1, "the rest": 5}, "shares_of_the_lowest_empty_state_percent": {"O 2p": 49, "Ag 4d": 32, "Ac 6d": 3, "Ac 5f": 2, "the rest": 14}}, "structure": {"cell": {"a": 5.91, "b": 12.994, "c": 5.91}, "sites": [["Li", "2a", 0, 0, 0], ["Ag", "2c", 0.5, 0, 0.5], ["Ac", "4i", 0, 0.3524, 0], ["Ac", "4j", 0, 0.148, 0.5], ["O", "8m", 0.25, 0.25, 0.2494], ["O", "8o", 0.2564, 0, 0.2566]], "relaxed_in": "r²SCAN", "starting_structure": "a guess, made by putting other elements into another crystal's structure, and relaxing or resizing it with learned potentials"}, "ground_state": {"method": "r²SCAN", "program": "our DFT code", "energy_above_hull_meV_per_atom": 0, "magnetic_order": "none"}, "run_times": {"this_property": ["Our DFT code, r²SCAN single point with density of states (14 atoms, 180 k-points, 1,210-point k-mesh for the density of states): 31 s on 16 vCPUs (AMD EPYC)."]}}